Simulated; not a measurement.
{"reaction": "Hf(CH3O)3Cp + cyclo[NHSiH2NHSiH2] → Hf(cyclo[NSiH2NHSiH2])(CH3O)2Cp + CH3OH", "site": "cyclo[NHSiH2NHSiH2] stands for a silazane ring of two Si. The surface is silicon nitride.", "what": "Exchange. It breaks Hf–O and H–N, and makes Hf–N and H–O.", "abbreviations": {"Cp": "cyclopentadienyl, C5H5"}, "about": "In area-selective deposition, unwanted growth often starts at a few sites or flaws of the surface that should stay bare. This is one first reaction at such a site, of a precursor, a fragment of one, an inhibitor, a co-reactant or a by-product. The second reactant is a small molecule that stands for one site of a surface, and its other groups only cap the bonds that would go on into the solid. It's free in the gas, so it lacks the solid's stiffness, crowding and neighbouring sites, and a cap that bends round and binds can set a value or a trend. Each molecule is taken as a monomer, though some dimerise, as many of Al's do. The entropies and rates are those of two free molecules, so they don't give a chance of sticking to a surface. The reaction was listed by rule, so the same pair may react faster in another way, and its molecules may never have been made. A complex may be held by a cap, and needn't be the lowest. Formulas show which atoms were joined at the start, and no multiple bonds.", "method": {"program": "PySCF 2.15.1, in Gaussian basis sets with density fitting. Elements beyond Kr have scalar-relativistic core potentials, and lighter ones no relativity.", "search": "The learned potential OrbMol-v2 searched each molecule's shapes, conformers and spins. It sought the path from random guesses with the bonds half made, and by drawing the free molecules together, and followed each saddle down on both sides. Isomers of one complex are taken to interconvert freely.", "structures": "The lowest few forms of each molecule and the lowest path's saddles were relaxed in ωB97X-D3(BJ), in def2-TZVP with def2-SVP on C and H. So were that path's intermediates, and the reactants' complex and the deepest one where the potential binds them by over 34 kJ/mol, in one whole spin. That functional also gave the harmonic vibrations (by finite differences), the dipoles, the Mayer bond orders and the Hirshfeld charges, whose free atoms are spherical, spin-restricted Hartree–Fock ones.", "energies": "Single points on those structures in def2-TZVPD, with no counterpoise correction. ωB97M-V is the main method, and each molecule has the spin that is lowest in it. Open shells are unrestricted, and so is a singlet saddle, pair's complex or molecule with a partly filled d shell, where ωB97X-D3(BJ) finds that lower. Those states were tested for stability only in that functional, from which the others start. The d⁰ molecules of Cr, Ru and Os were tested too, unless a doubt says otherwise, but are taken as open shells only where all four functionals prefer that by 8 kJ/mol or more, since exact exchange favours it. Other singlet molecules are restricted and untested. r²SCAN has no exact exchange, and usually puts barriers too low. Spin–orbit coupling is left out, but for the levels of free O, OH and halogen atoms, which are from separate first-order PBE0 runs in our DFT code.", "thermal_terms": "Ideal gases at 1 bar, of rigid rotors with unscaled harmonic vibrations, each in one conformer. The entropy of modes under about 100 cm⁻¹ is damped by Grimme's formula. All the methods share these terms.", "rates": "Transition-state theory from the free reactants over each saddle, with Eckart's tunnelling. That is in series with their meeting, as hard spheres 5 Å across, and with the products' parting, by detailed balance with such a meeting (or for a single product, with its falling apart at kT/h). They're forward rates, in the limit of high pressure, with any complex in a steady state. An error of 10 kJ/mol changes one eightfold at 300 °C. The shared entropies' error can be tenfold too, and isn't in the spread."}, "known_errors": ["Against measurements on small molecules, ωB97M-V missed three of our five marks. Its reaction enthalpies are off by 7 kJ/mol on average (8%) in 27 cases with no transition metal, which passed, and by 20 (24%) in 14 with one, which missed. Its 16 rates of abstraction are off threefold on average, which passed. Its 12 other rates are off twentyfold, and their changes between like cases by 106%, which missed. The worst are its only two of transition metals: Ti(NMe2)4 with NH3 is ten million times too slow, for no known reason, and Fe(CO)4 with H2, which changes spin, 20,000 times too fast. Its 20 activation energies are off by 7 kJ/mol (42%), which missed. In that order CCSD(T), which lacks that Ti case, is off by 6%, 16%, elevenfold, eightfold and 21%. Four more cases have no calculated rate. Nearly all the rates are of silanes and germanes, and none is of Mo, W, Ru, Rh or Ir, nor of an exchange between centres, a silylation, an addition to an oxo or a transfer of O.", "In 47 random cases with a rate, most of them small, a separate search from other random starts gave one over ten times higher in 1 (2%), by 300,000 times, and over ten times lower in 2.", "DFT refines only the potential's lowest saddle for a stage, unless that fails. ", "No site's model was checked against a measurement on a surface. So a small difference between two sites may be chance."], "molecules": {"Hf(CH3O)3Cp": {"spin": "singlet", "reacting_bonds": ["Hf–O 1.94 Å, order 1.02"], "charges_e": ["Hf +0.73"], "dipole_D": 1.52, "symmetry_number": 1}, "cyclo[NHSiH2NHSiH2]": {"spin": "singlet", "reacting_bonds": ["H–N 1.00 Å, order 0.96"], "dipole_D": 0.0, "symmetry_number": 4}, "Hf(cyclo[NSiH2NHSiH2])(CH3O)2Cp": {"spin": "singlet", "reacting_bonds": ["Hf–N 2.06 Å, order 0.93"], "charges_e": ["Hf +0.72"], "dipole_D": 1.42, "symmetry_number": 1}, "CH3OH": {"spin": "singlet", "reacting_bonds": ["H–O 0.96 Å, order 0.98"], "dipole_D": 1.78, "symmetry_number": 1}}, "reaction_enthalpy_at_298_K_kJ_mol": {"ωB97M-V": 34.4, "PW6B95-D3(BJ)": 33.3, "PBE0-D3(BJ)": 31.1, "r²SCAN-D4": 37.7, "range": "6.6 kJ/mol, 19% of their mean size", "signs": "agree"}, "of_which_zero_point_kJ_mol": 1.1, "reaction_entropy_at_298_K_J_mol_K": -9.3, "ωB97M-V_reaction_free_energy_at_1_bar_kJ_mol": {"100 °C": 38.0, "200 °C": 39.1, "300 °C": 40.3, "400 °C": 41.5}, "paths": [{"whole_spin": "singlet", "tries": 200, "path": "The lowest found. A lower one may exist.", "stages": [{"saddle_between": "the reactants' complex and the products' complex, by descents on the potential, whose saddle is like this one", "imaginary_mode_cm-1": "471i", "enthalpy_over_the_free_reactants_at_298_K_kJ_mol": {"ωB97M-V": 33.3, "PW6B95-D3(BJ)": 36.1, "PBE0-D3(BJ)": 30.3, "r²SCAN-D4": 29.1, "range": "7.0 kJ/mol, 22% of their mean size", "signs": "agree"}, "of_which_zero_point_kJ_mol": 0.1, "entropy_at_298_K_J_mol_K": -201.7, "parting": ["Hf–O 2.25 Å, order 0.49", "H–N 1.41 Å, order 0.29"], "forming": ["Hf–N 2.22 Å, order 0.59", "H–O 1.11 Å, order 0.62"], "charge_on_the_first_reactants_atoms_e": 0.16, "structure_Å": "Hf 0.00 0.00 0.00; C -0.39 -0.25 3.33; H -0.24 -0.99 4.13; H -1.39 0.19 3.44; H 0.36 0.55 3.44; O -0.29 -0.87 2.06; C 2.01 2.56 0.12; H 1.48 3.29 0.76; H 3.07 2.54 0.41; H 1.95 2.91 -0.93; O 1.45 1.28 0.25; C -0.27 -1.14 -3.03; H -1.36 -0.96 -3.16; H -0.08 -2.20 -3.31; H 0.26 -0.50 -3.76; O 0.15 -0.89 -1.73; C -1.74 1.31 -1.36; H -1.58 1.40 -2.43; C -2.43 0.25 -0.70; H -2.90 -0.61 -1.19; C -2.39 0.50 0.69; H -2.82 -0.13 1.46; C -1.66 1.70 0.90; H -1.44 2.17 1.86; C -1.28 2.20 -0.37; H -0.70 3.11 -0.55; N 3.68 -2.58 0.29; H 4.52 -3.00 -0.07; Si 3.18 -0.92 0.48; H 3.53 -0.11 -0.72; H 3.72 -0.21 1.67; N 1.54 -1.47 0.65; H 0.70 -1.28 1.77; Si 2.02 -3.09 0.26; H 1.54 -3.62 -1.04; H 1.63 -4.08 1.30"}]}], "rates": {"°C": [100, 200, 300, 400], "log10_rate_constant_cm3_per_molecule_and_s": {"ωB97M-V": [-21.6, -20.4, -19.6, -19.0], "PW6B95-D3(BJ)": [-21.9, -20.7, -19.8, -19.2], "PBE0-D3(BJ)": [-21.1, -20.0, -19.3, -18.7], "r²SCAN-D4": [-21.0, -19.9, -19.2, -18.7], "range": [0.9, 0.8, 0.6, 0.5]}, "ωB97M-V_log10_chance_per_collision": [-12.0, -10.8, -10.1, -9.5], "ωB97M-V_limited_at_300_°C_by": "a saddle", "ωB97M-V_tunnelling_factor_at_the_highest_saddle": [1.1, 1.1, 1.1, 1.0]}, "doubts": ["Some of these results are doubtful; see the notes after them."], "notes_on_the_results": {"doubts": ["cyclo[NHSiH2NHSiH2] has an imaginary mode, of 164i cm⁻¹, which is counted as real. A lower structure may lie near."]}, "run_times": ["search over shapes, conformers and spins, with the learned potential OrbMol-v2, 2 runs (26 to 30 atoms): 138 to 144 s each on 16 vCPUs (AMD EPYC, Intel Xeon).", "ωB97X-D3(BJ) relaxations and vibrations, and single points in four functionals, in PySCF, 2 runs (26 to 30 atoms): 2,390 to 7,339 s each on 16 vCPUs (AMD EPYC).", "search over shapes, conformers and spins, with the learned potential OrbMol-v2, 2 runs (6 to 10 atoms): 12 to 28 s each on 4 vCPUs (AMD EPYC).", "ωB97X-D3(BJ) relaxations and vibrations, and single points in four functionals, in PySCF (10 atoms): 187 s on 8 vCPUs (AMD EPYC).", "ωB97X-D3(BJ) relaxations and vibrations, and single points in four functionals, in PySCF (6 atoms): 31 s on 4 vCPUs (AMD EPYC).", "search for a reaction's path, with the learned potential OrbMol-v2, 2 runs (36 atoms): 2,854 to 2,975 s each on 16 vCPUs (AMD EPYC).", "ωB97X-D3(BJ) saddle search and vibrations, and single points in four functionals, in PySCF (36 atoms): 6,491 s on 32 vCPUs (Intel Xeon).", "ωB97X-D3(BJ) relaxation of a complex, in PySCF (36 atoms): 4,695 s on 32 vCPUs (AMD EPYC)."]}